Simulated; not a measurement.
{"series": "Thermal ALD from TiCl4 and SiH3CH3", "what_changes": "the film or its face", "about": "These values are gathered from the members' own records, and the series may have further members that aren't given here. A pair of members is compared in the methods that have both. The methods disagree on it if two put it in opposite orders, each by more than any stated margin, and it's otherwise too close to tell if one is within that margin. Signs are counted likewise. A percentage is null where the mean size is within the margin. Agreement between methods doesn't show that they're right.", "quantities": [{"quantity": "the width of the film's window of self-limited growth up to 400 °C, in K (25 for each temperature in it)", "methods_and_checks": ["Our own mean-field simulations of thermal ALD on one face of the film, every 25 °C from 50 to 650 °C, with rate constants from plane-wave DFT: rev-vdW-DF2's structures and vibrations, and each functional's single points. Doses are 10 Pa of the precursor for 2 s and 100 Pa of each co-reactant for 10 s. optB88-vdW is close kin to rev-vdW-DF2, and RPBE has no dispersion, which can give a molecule a false barrier to landing. The model has only the film's own surface and buries free carbon only where a quantity says so, so it can miss the decomposition that ends a real window. It assumes that by-products never return, so that an uphill cycle can run, that a dose of Si or B limits itself, and that just one layer of a compound film can react in a cycle, and mixes freely. It also assumes that H and a co-reactant's own species don't crowd the precursor's, though in DFT's layers they do. Many windows rest on that, so a note gives rev-vdW-DF2's value with shared crowding where it differs. Each cycle has its own list of steps, whose choice can change a carbon-bearing precursor's growth hundreds of times, and decide whether there is any. A full layer can jam, since a step's products need their whole size in it, which can give a false lack of growth. Growth can be very sensitive to those sizes: making one residue 7% smaller cut one cycle's a hundredfold, and giving fragments that differ only in H their own sizes, in place of one, moved some onsets by over 200 K, in several functionals alike. Growth counts as the film's where it's near its composition, the precursor doesn't go on depositing with its residues, and no one foreign solid stays favoured, with over one atom a nm² of its foreign elements on the face, through all the doses (in unlimited growth, the precursor's) of the last cycle, or of most of the last ones where they swing. One usually is after some dose, so a real film may be impure. Growth doesn't count as self-limited where a longer dose of the precursor, or of a co-reactant with Al or Zn, was found to raise the deposit steeply, to several layers. All four functionals put every checked deposition from a halide, a carbonyl or RuO4 too far uphill, by about half of its enthalpy's mean size, so a lack of growth, or etching, may be false even where they agree. This model missed our pass mark against published processes (70% of each outcome right, and temperatures within 50 K, better than guessing their median and 75% in order). So did an earlier version, whose cases guided its changes. It ran at its own doses, on flat faces, and is fitted to no case, but wasn't built blind to any. Growth counted, self-limited or not, at any temperature that the paper tried, unless one foreign solid stayed favoured. The figures are rev-vdW-DF2's. Its new cases are too few for a pass. Of 6 processes that grew the metal, it grew it in 3, but all of those are just old cases with one more dose. In 6 that grew an oxide or a nitride, it grew no metal, but nothing else either. For 7 precursors, its temperatures of decomposition were a mean 219 K from the published ones (42% of the absolute temperature; +162 K with its sign), or 120 K (23%; +40 K) if their carbon can become graphite, against 85 K for guessing their median. Many of the published ones are only upper bounds, and one is disputed. On the old cases, which are no test of the changes, it grew the metal in 19 of the 24 that did (RPBE in 4, and rev-vdW-DF2 in 2 if every adsorbate crowds every other), and wrongly in 3 of the 11 that didn't. It was off by 78 K (16%; +58 K) in 18 lowest reported temperatures of growth, against 47 K for guessing, and by 267 K (50%; +255 K) in 8 of decomposition, or 126 K (24%; +37 K) with graphite, against 86 K. Temperatures outside 50 to 650 °C count as those ends, and without graphite 9 of the 15 precursors didn't decompose below 650 °C. Most of the processes that grew the metal burn the ligands of Ru, Rh or Ir, and none confirms the model's growth from a chloride, or of a silicide or an aluminide. The model also missed our pass mark on published processes for Co, Cu, Ni, Pt, W and four nitrides, with no silicide or aluminide among them. They were listed beforehand, but the model was then changed after runs on closely related cycles, and a few weren't calculated. In rev-vdW-DF2 it grew the metal in 13 of 15 that did (7 if every adsorbate crowds every other, and 4 in RPBE), though two of those were only a Cu precursor's own decomposition. The count stayed at 13 until more of nitrogen's steps were added, which made it 14, but that came after these results had been seen, so the gain is no test. It grew the metal in just 2 of 12 more that had been set aside as poorer tests. It grew a conducting nitride in 2 of 10 that did, and only from 450 °C. Of 28 that gave an oxide, another nitride or nothing, it wrongly grew the conductor in 11 (4 with that crowding), and nothing in 14. With O₂ or O₃ as the only co-reactant, all 12 processes of Co, Cu, Ni and W really gave oxides, but it gave the metal in 7. It was off by a mean 122 K (23% of the absolute temperature; +89 K with its sign) in 11 lowest reported temperatures of growth, most of all on the nitrides, against 79 K for guessing their median. In 11 temperatures of decomposition, many only bounds and none on Cu or Ni, it was off by 264 K (51%; +264 K), or 135 K (26%; +84 K) with graphite, against 66 K. Those figures count as 650 °C the 2 that didn't grow below that, and the 7 that didn't decompose (1 with graphite)."], "members": [{"member": "C49-TiSi₂(021)", "rev-vdW-DF2": 0.0, "r²SCAN+rVV10": 0.0, "optB88-vdW": 0.0, "RPBE": 0.0}, {"member": "C54-TiSi₂(111)", "note": "Near or below the simulated amounts of C* and Si*, DFT's layers rebuild the face or react, so their saturation is unsure, and a real face may go on reacting.", "rev-vdW-DF2": 0.0, "r²SCAN+rVV10": 0.0, "optB88-vdW": 0.0, "RPBE": 0.0}, {"member": "C54-TiSi₂(131)", "note": "With shared crowding, 25 K. Up to 400 °C the film is etched as TiCl3 in only some functionals (400 °C in RPBE), so that may be their error. Near or below the simulated amounts of Si*, DFT's layers rebuild the face or react, so their saturation is unsure, and a real face may go on reacting.", "rev-vdW-DF2": 0.0, "r²SCAN+rVV10": 0.0, "optB88-vdW": 0.0, "RPBE": 0.0}, {"member": "TiSi(210)", "rev-vdW-DF2": 0.0, "r²SCAN+rVV10": 0.0, "optB88-vdW": 0.0, "RPBE": 0.0}, {"member": "Ti₅Si₃(0001)", "note": "TiCl3 leaves as fast as its vapour pressure in the model allows at 225 °C in optB88-vdW. That rate is an upper bound, and the pressure can be several powers of ten off, so any etching, onset or end of growth there is unsure. Up to 400 °C the film is etched as TiCl3 in only some functionals (275 °C in RPBE), so that may be their error. Near or below the simulated amounts of C*, DFT's layers rebuild the face or react, so their saturation is unsure, and a real face may go on reacting.", "rev-vdW-DF2": 0.0, "r²SCAN+rVV10": 0.0, "optB88-vdW": 0.0, "RPBE": 0.0}], "agreement": {"margin": 25.0, "all methods but RPBE": {"on_each_member's_sign": {"agree": 0, "disagree": 0, "too_close_to_tell": 5}, "on_each_pair's_order": {"agree": 0, "disagree": 0, "too_close_to_tell": 10}}, "all methods": {"on_each_member's_sign": {"agree": 0, "disagree": 0, "too_close_to_tell": 5}, "on_each_pair's_order": {"agree": 0, "disagree": 0, "too_close_to_tell": 10}}, "r²SCAN+rVV10 against rev-vdW-DF2": {"on_each_member's_sign": {"agree": 0, "disagree": 0, "too_close_to_tell": 5}, "on_each_pair's_order": {"agree": 0, "disagree": 0, "too_close_to_tell": 10}, "mean_difference": 0.0, "mean_absolute_difference_as_percent_of_the_mean_size": null, "mean_absolute_difference_in_changes_between_members_as_percent_of_their_mean_size": null}, "optB88-vdW against rev-vdW-DF2": {"on_each_member's_sign": {"agree": 0, "disagree": 0, "too_close_to_tell": 5}, "on_each_pair's_order": {"agree": 0, "disagree": 0, "too_close_to_tell": 10}, "mean_difference": 0.0, "mean_absolute_difference_as_percent_of_the_mean_size": null, "mean_absolute_difference_in_changes_between_members_as_percent_of_their_mean_size": null}, "RPBE against rev-vdW-DF2": {"on_each_member's_sign": {"agree": 0, "disagree": 0, "too_close_to_tell": 5}, "on_each_pair's_order": {"agree": 0, "disagree": 0, "too_close_to_tell": 10}, "mean_difference": 0.0, "mean_absolute_difference_as_percent_of_the_mean_size": null, "mean_absolute_difference_in_changes_between_members_as_percent_of_their_mean_size": null}}}]}